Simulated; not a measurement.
{"material": "I4/mmm Pr₂O₂Te(103) on P-3m1 BaMg₂As₂(0001)", "family": "junctions of semiconductors and insulators", "design": {"substrate": "BaMg2As2", "film": "Pr2O2Te", "fit": 1}, "method": "One abrupt interface between two stoichiometric slabs in vacuum, at 0 K, with the film strained to the substrate. Indices are on the axes of each space group's standard setting. Each crystal was relaxed beforehand in r²SCAN+rVV10 in VASP. The learned potential PET-MAD ranked its faces and endings, and with D3 chose the arrangement, and but for magnetic metals and some other magnets set the film's thinning and inner displacements and each slab's far face, which DFT holds as they are. r²SCAN+rVV10 in our DFT code (PAW, 480 eV, dipole correction) relaxed up to 6 Å on each side of the interface, and the same atoms of each slab alone, for up to three pairs of endings. The values are those of the pair with the highest work of separation less the cost of its two cuts, which is the potential's less what the bare slabs gain in DFT. Band edges are those of the unstrained bulk crystals in HSE06, plus any spin–orbit shift from r²SCAN in VASP, lined up by the atoms' potentials in each slab's middle, and followed to the interface along any field there.", "check_against_measurements": {"summary": "The valence offsets were compared with published measurements on 103 pairs, whatever face was measured, and the conduction offsets on 40, many of them derived from measured gaps. They were 0.91 and 0.93 eV off (root mean square). Half of the valence offsets were within 0.38 eV, but 19 missed by over 1 eV, and the worst by 3.9 eV. Sorted afterwards, those with a face that is said to be made neutral by a partly filled plane, or with a warning of a field, did no better than predicting no change, and those with a gap of over 6 eV were about 1.2 eV off. The work and the dipole are unchecked. About a fifth of the library was added after this comparison: most of its magnets, ordered alloys and semimetals, every crystal of over 24 atoms, and those with Pr, Nd or a noble gas.", "properties": {"valence offset": {"bar": "missed, with a mean error in a change of 0.92 eV, against a bar of 0.35 and 1.76 for predicting no change", "least_change_taken_as_resolved": "0.95 eV"}, "conduction offset": {"bar": "missed, with a mean error in a change of 0.70 eV, against a bar of 0.35 and 1.42 for predicting no change", "least_change_taken_as_resolved": "0.95 eV"}}}, "warnings": ["The 4f electrons of Pr are held in the core, as for a trivalent atom, by pslibrary's PAW files with an added f projector that was set by agreement with VASP.", "In real Pr₂O₂Te, 4f levels can lie inside this gap, which may then be narrower, and neither code has them.", "Nothing tests how far the two crystals would react in time, or whether this interface could be grown. Other faces, endings or oxygen contents can give very different values."], "substrate": {"formula": "BaMg2As2", "space_group": "P-3m1", "lattice_lengths_A": [4.468, 4.468, 7.729], "face": "(0001)", "cells_in_the_ending": 1, "outer_planes_before_relaxing": "Mg, As at 0.8 Å, Ba at 2.9 Å", "on_the_relaxed_bare_face": "each element's outermost atom lies at a depth of 0.0 Å for Mg, 0.6 Å for As and 2.8 Å for Ba", "hse06_gap_eV": 1.57, "r2scan_rvv10_gap_without_spin_orbit_coupling_eV": 1.4, "spin_orbit_coupling_included": true, "bare_ionisation_energy_eV": 4.26, "bare_electron_affinity_eV": 2.69}, "film": {"formula": "Pr2O2Te", "space_group": "I4/mmm", "lattice_lengths_A": [4.078, 4.078, 12.969], "face": "(103)", "cells_in_the_ending": 1, "outer_planes_before_relaxing": "O, Pr₂Te at 0.7 Å, O at 1.5 Å, O at 3.0 Å", "on_the_relaxed_bare_face": "each element's outermost atom lies at a depth of 0.0 Å for O, 0.8 Å for Pr and 0.8 Å for Te", "note": "The lattice lengths are the unstrained crystal's, and the bare levels the strained film's.", "hse06_gap_eV": 2.25, "r2scan_rvv10_gap_without_spin_orbit_coupling_eV": 2.06, "spin_orbit_coupling_included": true, "bare_ionisation_energy_eV": 4.41, "bare_electron_affinity_eV": 2.16}, "fit": "3 cells of Pr₂O₂Te(103) on 6 of BaMg₂As₂(0001), with [31-1] along [11-20], in 103.7 Å² and 195 atoms; the film is strained by −0.6% and −4.3% in the plane and +2.1% along its normal", "values": {"valence_offset_eV": -0.43, "conduction_offset_eV": 0.24, "work_of_separation_J_per_m2": 0.99, "shortest_distance_across_A": 1.98, "interface_dipole_eV": -0.29, "alignment": "straddling (type I), with the lower conduction edge in BaMg₂As₂ and the higher valence edge in BaMg₂As₂"}, "standard_errors": {}, "definitions": {"valence_offset_eV": "The film's valence edge less the substrate's.", "conduction_offset_eV": "The film's conduction edge less the substrate's.", "work_of_separation_J_per_m2": "The energy to part the interface into two relaxed slabs, with the film still strained.", "shortest_distance_across_A": "The shortest distance between an atom of the substrate and one of the film.", "interface_dipole_eV": "How far joining raises the film's levels against the substrate's, from where a common vacuum level puts them."}, "search": ["the learned potential PET-MAD, with D3's dispersion, relaxed 32 placings, and has a work of separation of 0.96 J/m² for this one", "BaMg₂As₂ ends, before relaxing and in one cell of its face, in Mg, As at 0.8 Å, Ba at 2.9 Å", "Pr₂O₂Te ends, before relaxing and in one cell of its face, in O, Pr₂Te at 0.7 Å, O at 1.5 Å, O at 3.0 Å", "the potential has no spin, and was given La in place of Pr"], "other_endings": [], "bonding": "shortest distance across 1.98 Å (O–Mg, the film's atom first); contacts within 1.17 times their covalent radii and 0.7 Å of both atoms' shortest: O–Mg 2.9 per nm² at 1.98–2.02 Å, Te–Mg 2.9 per nm² at 2.87–3.18 Å, Pr–Mg 1.0 per nm² at 3.31 Å, Pr–As 4.8 per nm² at 3.45–3.76 Å", "structure": {"cell_A": [[-8.936, 0.0, 0.0], [2.234, -11.608, 0.0], [0.0, 0.0, 56.0]], "symbols": "Mg As Ba As Mg Mg As Ba As Mg Mg As Ba As Mg Mg As Ba As Mg Mg As Ba As Mg Mg As Ba As Mg Mg As Ba As Mg Mg As Ba As Mg Mg As Ba As Mg Mg As Ba As Mg Mg As Ba As Mg Mg As Ba As Mg Mg As Ba As Mg Mg As Ba As Mg Mg As Ba As Mg Mg As Ba As Mg Mg As Ba As Mg Mg As Ba As Mg O Pr Te Pr O O Pr Te Pr O O Pr Te Pr O O Pr Te Pr O O Pr Te Pr O O Pr Te Pr O O Pr Te Pr O O Pr Te Pr O O Pr Te Pr O O Pr Te Pr O O Pr Te Pr O O Pr Te Pr O O Pr Te Pr O O Pr Te Pr O O Pr Te Pr O O Pr Te Pr O O Pr Te Pr O O Pr Te Pr O O Pr Te Pr O O Pr Te Pr O O Pr Te Pr O", "substrate_atoms": 90, "positions_from_the_learned_potential_A": [[-2.24, -6.45, 6.59], [-4.47, -5.16, 7.17], [-4.47, -7.73, 9.37], [-2.23, -6.45, 11.47], [-4.47, -5.16, 12.27], [-2.23, -6.45, 14.17], [-4.47, -5.16, 14.97], [-4.47, -7.74, 17.09], [-2.23, -6.45, 19.2], [-4.47, -5.16, 20.0], [-2.23, -6.45, 21.9], [-4.47, -5.16, 22.7], [-4.5, -7.77, 24.72], [-2.56, -6.45, 26.83], [-4.78, -5.21, 27.73], [-4.47, -2.58, 6.59], [-6.71, -1.29, 7.17], [-6.7, -3.86, 9.37], [-4.47, -2.58, 11.47], [-6.7, -1.29, 12.27], [-4.47, -2.58, 14.17], [-6.7, -1.29, 14.97], [-6.7, -3.87, 17.09], [-4.47, -2.58, 19.2], [-6.7, -1.29, 20.0], [-4.47, -2.58, 21.9], [-6.7, -1.29, 22.7], [-6.78, -3.88, 24.94], [-4.38, -2.65, 26.96], [-6.49, -1.28, 27.72], [-6.71, -6.45, 6.59], [-0.0, -5.16, 7.17], [0.0, -7.73, 9.37], [-6.7, -6.45, 11.47], [-0.0, -5.16, 12.27], [-6.7, -6.45, 14.17], [-0.0, -5.16, 14.97], [-0.0, -7.74, 17.09], [-6.7, -6.45, 19.2], [-0.0, -5.16, 20.0], [-6.7, -6.45, 21.9], [-0.0, -5.16, 22.7], [-0.02, -7.71, 24.83], [-7.07, -6.42, 27.22], [-0.75, -4.93, 27.71], [-0.0, -2.58, 6.59], [-2.24, -1.29, 7.17], [-2.23, -3.86, 9.37], [-0.0, -2.58, 11.47], [-2.23, -1.29, 12.27], [-0.0, -2.58, 14.17], [-2.23, -1.29, 14.97], [-2.23, -3.87, 17.09], [-0.0, -2.58, 19.2], [-2.23, -1.29, 20.0], [-0.0, -2.58, 21.9], [-2.23, -1.29, 22.7], [-2.29, -3.84, 24.74], [0.02, -2.44, 27.24], [-2.32, -1.11, 27.64], [-0.0, -10.32, 6.59], [-2.24, -9.03, 7.17], [-2.23, -11.6, 9.37], [-0.0, -10.32, 11.47], [-2.23, -9.03, 12.27], [-0.0, -10.32, 14.17], [-2.23, -9.03, 14.97], [-4.47, -0.0, 17.09], [-0.0, -10.32, 19.2], [-2.23, -9.03, 20.0], [-0.0, -10.32, 21.9], [-2.23, -9.03, 22.7], [-4.38, -0.0, 24.79], [0.24, -10.19, 27.06], [-2.0, -8.83, 27.68], [-4.47, -10.32, 6.59], [-6.71, -9.03, 7.17], [-6.7, -11.6, 9.37], [-4.47, -10.32, 11.47], [-6.7, -9.03, 12.27], [-4.47, -10.32, 14.17], [-6.7, -9.03, 14.97], [0.0, 0.0, 17.09], [-4.47, -10.32, 19.2], [-6.7, -9.03, 20.0], [-4.47, -10.32, 21.9], [-6.7, -9.03, 22.7], [-8.86, -0.0, 24.87], [-4.2, -10.36, 26.82], [-6.28, -9.01, 27.56], [-1.97, -2.67, 49.41], [-4.19, -3.12, 48.65], [-7.25, -1.8, 48.66], [-0.72, -4.43, 48.64], [-2.89, -4.87, 47.86], [-4.59, -3.21, 46.37], [-6.83, -3.69, 45.7], [-0.98, -2.4, 45.63], [-3.33, -4.97, 45.5], [-6.28, -1.57, 44.83], [-7.27, -3.8, 43.33], [-0.54, -4.31, 42.61], [-3.64, -2.99, 42.55], [-6.75, -1.66, 42.51], [-0.01, -2.17, 41.78], [-1.03, -4.4, 40.3], [-3.23, -4.92, 39.58], [-6.33, -3.59, 39.52], [-0.5, -2.27, 39.48], [-2.7, -2.78, 38.75], [-3.71, -5.01, 37.27], [-6.67, -1.66, 36.55], [-0.08, -4.2, 36.49], [-3.19, -2.87, 36.45], [-5.39, -3.39, 35.72], [-7.13, -1.73, 34.23], [-0.39, -2.21, 33.52], [-2.71, -4.79, 33.44], [-5.81, -3.49, 33.41], [-8.02, -3.97, 32.68], [-0.8, -2.34, 31.16], [-2.96, -2.9, 30.39], [-5.31, -5.34, 30.57], [0.61, -4.02, 30.39], [-1.57, -4.58, 29.54], [-0.49, -10.41, 49.41], [-2.7, -10.86, 48.65], [-5.76, -9.53, 48.66], [-1.46, -0.56, 48.64], [-3.63, -1.0, 47.86], [-3.1, -10.95, 46.37], [-5.34, -11.43, 45.7], [0.51, -10.14, 45.63], [-4.08, -1.1, 45.5], [-4.79, -9.31, 44.83], [-5.78, -11.53, 43.33], [-1.29, -0.44, 42.61], [-2.15, -10.72, 42.55], [-5.26, -9.4, 42.51], [1.48, -9.91, 41.78], [-1.77, -0.53, 40.3], [-3.98, -1.05, 39.58], [-4.84, -11.33, 39.52], [0.99, -10.01, 39.48], [-1.21, -10.52, 38.75], [-4.46, -1.14, 37.27], [-5.18, -9.4, 36.55], [-0.83, -0.33, 36.49], [-1.7, -10.61, 36.45], [-3.9, -11.12, 35.72], [-5.67, -9.49, 34.23], [1.08, -9.95, 33.48], [-3.49, -0.92, 33.41], [-4.37, -11.22, 33.38], [-8.82, -0.09, 32.62], [0.57, -10.09, 31.1], [-1.57, -10.62, 30.41], [-6.13, -1.47, 30.55], [-0.29, -0.21, 30.29], [-2.54, -0.81, 29.6], [-1.23, -6.54, 49.41], [-3.44, -6.99, 48.65], [-6.5, -5.66, 48.66], [0.03, -8.3, 48.64], [-2.14, -8.74, 47.86], [-3.84, -7.08, 46.37], [-6.08, -7.56, 45.7], [-0.24, -6.27, 45.63], [-2.59, -8.84, 45.5], [-5.53, -5.44, 44.83], [-6.53, -7.66, 43.33], [0.2, -8.18, 42.61], [-2.9, -6.85, 42.55], [-6.0, -5.53, 42.51], [0.73, -6.04, 41.78], [-0.28, -8.27, 40.3], [-2.49, -8.79, 39.58], [-5.59, -7.46, 39.52], [0.25, -6.14, 39.48], [-1.95, -6.65, 38.75], [-2.97, -8.88, 37.27], [-5.92, -5.53, 36.55], [0.66, -8.07, 36.49], [-2.44, -6.74, 36.45], [-4.64, -7.26, 35.72], [-6.38, -5.62, 34.23], [0.36, -6.09, 33.52], [-2.03, -8.67, 33.36], [-5.12, -7.38, 33.37], [-7.35, -7.85, 32.63], [-0.09, -6.19, 31.15], [-2.31, -6.63, 30.42], [-4.82, -9.19, 30.4], [1.08, -7.94, 30.29], [-1.3, -8.48, 29.57]], "relaxed_positions_A": [[-2.24, -6.45, 6.59], [-4.47, -5.16, 7.17], [-4.47, -7.73, 9.37], [-2.23, -6.45, 11.47], [-4.47, -5.16, 12.27], [-2.23, -6.45, 14.17], [-4.47, -5.16, 14.97], [-4.47, -7.74, 17.09], [-2.23, -6.45, 19.2], [-4.47, -5.16, 20.0], [-2.23, -6.45, 21.9], [-4.47, -5.16, 22.7], [-4.5, -7.78, 24.72], [-2.58, -6.45, 26.86], [-4.79, -5.2, 27.76], [-4.47, -2.58, 6.59], [-6.71, -1.29, 7.17], [-6.7, -3.86, 9.37], [-4.47, -2.58, 11.47], [-6.7, -1.29, 12.27], [-4.47, -2.58, 14.17], [-6.7, -1.29, 14.97], [-6.7, -3.87, 17.09], [-4.47, -2.58, 19.2], [-6.7, -1.29, 20.0], [-4.47, -2.58, 21.9], [-6.7, -1.29, 22.7], [-6.77, -3.87, 24.96], [-4.38, -2.65, 26.99], [-6.48, -1.25, 27.73], [-6.71, -6.45, 6.59], [-0.0, -5.16, 7.17], [0.0, -7.73, 9.37], [-6.7, -6.45, 11.47], [0.0, -5.16, 12.27], [-6.7, -6.45, 14.17], [0.0, -5.16, 14.97], [0.0, -7.74, 17.09], [-6.7, -6.45, 19.2], [0.0, -5.16, 20.0], [-6.7, -6.45, 21.9], [0.0, -5.16, 22.7], [-0.03, -7.7, 24.83], [-7.11, -6.41, 27.3], [-0.76, -4.92, 27.7], [-0.0, -2.58, 6.59], [-2.24, -1.29, 7.17], [-2.23, -3.86, 9.37], [0.0, -2.58, 11.47], [-2.23, -1.29, 12.27], [0.0, -2.58, 14.17], [-2.23, -1.29, 14.97], [-2.23, -3.87, 17.09], [0.0, -2.58, 19.2], [-2.23, -1.29, 20.0], [0.0, -2.58, 21.9], [-2.23, -1.29, 22.7], [-2.3, -3.85, 24.75], [0.04, -2.42, 27.26], [-2.31, -1.1, 27.64], [-0.0, -10.32, 6.59], [-2.24, -9.03, 7.17], [-2.23, -11.6, 9.37], [0.0, -10.32, 11.47], [-2.23, -9.03, 12.27], [0.0, -10.32, 14.17], [-2.23, -9.03, 14.97], [-4.47, 0.0, 17.09], [0.0, -10.32, 19.2], [-2.23, -9.03, 20.0], [0.0, -10.32, 21.9], [-2.23, -9.03, 22.7], [-4.37, -0.01, 24.8], [0.27, -10.18, 27.04], [-2.0, -8.84, 27.69], [-4.47, -10.32, 6.59], [-6.71, -9.03, 7.17], [-6.7, -11.6, 9.37], [-4.47, -10.32, 11.47], [-6.7, -9.03, 12.27], [-4.47, -10.32, 14.17], [-6.7, -9.03, 14.97], [0.0, 0.0, 17.09], [-4.47, -10.32, 19.2], [-6.7, -9.03, 20.0], [-4.47, -10.32, 21.9], [-6.7, -9.03, 22.7], [-8.84, -0.0, 24.88], [-4.19, -10.34, 26.8], [-6.27, -9.01, 27.59], [-1.94, -2.67, 49.37], [-4.16, -3.12, 48.62], [-7.21, -1.79, 48.62], [-0.68, -4.42, 48.6], [-2.86, -4.87, 47.83], [-4.56, -3.21, 46.33], [-6.8, -3.68, 45.66], [-0.95, -2.39, 45.59], [-3.3, -4.97, 45.46], [-6.24, -1.56, 44.79], [-7.24, -3.79, 43.3], [-0.51, -4.31, 42.58], [-3.61, -2.98, 42.52], [-6.71, -1.66, 42.47], [0.02, -2.17, 41.75], [-0.99, -4.4, 40.27], [-3.2, -4.92, 39.55], [-6.3, -3.59, 39.49], [-0.47, -2.26, 39.44], [-2.67, -2.77, 38.72], [-3.68, -5.01, 37.24], [-6.63, -1.65, 36.52], [-0.05, -4.2, 36.46], [-3.15, -2.87, 36.41], [-5.36, -3.38, 35.69], [-7.13, -1.74, 34.21], [-0.37, -2.21, 33.49], [-2.69, -4.78, 33.44], [-5.82, -3.49, 33.39], [-8.02, -3.97, 32.65], [-0.83, -2.35, 31.16], [-2.98, -2.89, 30.39], [-5.3, -5.32, 30.6], [0.57, -4.02, 30.37], [-1.6, -4.56, 29.49], [-0.45, -10.41, 49.37], [-2.67, -10.86, 48.62], [-5.73, -9.53, 48.62], [-1.43, -0.55, 48.6], [-3.6, -1.0, 47.83], [-3.07, -10.95, 46.33], [-5.31, -11.42, 45.66], [0.54, -10.13, 45.59], [-4.04, -1.1, 45.46], [-4.76, -9.3, 44.79], [-5.75, -11.53, 43.3], [-1.26, -0.44, 42.58], [-2.12, -10.72, 42.52], [-5.22, -9.39, 42.47], [1.51, -9.91, 41.75], [-1.74, -0.53, 40.27], [-3.95, -1.05, 39.55], [-4.81, -11.33, 39.49], [1.02, -10.0, 39.44], [-1.18, -10.51, 38.72], [-4.43, -1.14, 37.24], [-5.14, -9.39, 36.52], [-0.8, -0.33, 36.46], [-1.66, -10.61, 36.41], [-3.87, -11.12, 35.69], [-5.67, -9.49, 34.22], [1.09, -9.95, 33.45], [-3.47, -0.92, 33.4], [-4.39, -11.23, 33.37], [-8.82, -0.1, 32.61], [0.56, -10.1, 31.11], [-1.57, -10.63, 30.44], [-6.13, -1.46, 30.57], [-0.32, -0.23, 30.3], [-2.56, -0.8, 29.58], [-1.2, -6.54, 49.37], [-3.41, -6.99, 48.62], [-6.47, -5.66, 48.62], [0.06, -8.29, 48.6], [-2.11, -8.74, 47.83], [-3.81, -7.08, 46.33], [-6.05, -7.55, 45.66], [-0.21, -6.26, 45.59], [-2.56, -8.84, 45.46], [-5.5, -5.43, 44.79], [-6.5, -7.66, 43.3], [0.23, -8.18, 42.58], [-2.87, -6.85, 42.52], [-5.97, -5.52, 42.47], [0.77, -6.04, 41.75], [-0.25, -8.27, 40.27], [-2.46, -8.78, 39.55], [-5.55, -7.46, 39.49], [0.28, -6.13, 39.44], [-1.92, -6.64, 38.72], [-2.94, -8.88, 37.24], [-5.89, -5.52, 36.52], [0.69, -8.07, 36.46], [-2.41, -6.74, 36.41], [-4.61, -7.25, 35.69], [-6.38, -5.62, 34.21], [0.37, -6.08, 33.47], [-2.03, -8.67, 33.33], [-5.13, -7.39, 33.36], [-7.35, -7.84, 32.6], [-0.13, -6.18, 31.12], [-2.32, -6.62, 30.38], [-4.82, -9.2, 30.41], [1.03, -7.96, 30.28], [-1.31, -8.49, 29.56]], "largest_force_eV_per_A": 0.053}, "run_times": ["structure search with the learned potential PET-MAD and D3 (195 atoms): 143 s on 16 vCPUs (Intel Xeon).", "r²SCAN+rVV10 potentials and edges of a bulk crystal in our DFT code, 2 runs (5 atoms): 4 to 6 s each on 16 vCPUs (AMD EPYC).", "HSE06 band edges of a bulk crystal in our DFT code (5 atoms): 6 s on 16 vCPUs (AMD EPYC).", "HSE06 band edges of a bulk crystal in our DFT code (5 atoms): 37 s on 16 vCPUs (Intel Xeon).", "r²SCAN+rVV10 relaxation of a slab in our DFT code, 3 runs (90 to 195 atoms): 45 to 578 s each on 16 vCPUs (AMD EPYC).", "r²SCAN+rVV10 single point of a slab in our DFT code, 3 runs (90 to 195 atoms): 93 to 425 s each on 16 vCPUs (AMD EPYC)."]}